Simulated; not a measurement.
{"material": "amorphous Ga₁₅Te₇₃.₁S₁₁.₉", "family": "chalcogenide glasses", "design": {"Ge": 0, "As": 0, "Sb": 0, "Si": 0, "Ga": 15, "chalcogens": {"Te": 86, "S": 14}}, "nominal_atomic_percent": {"Ga": 15, "Te": 73.1, "S": 11.9}, "method": "One small cell of this glass, which a learned potential quenched from the melt. r²SCAN-D3 in the DFT code relaxed the atoms without spin, in a cell whose volume the potential had set, and HSE06 was run on the result. A gap lies between a cell's highest filled and lowest empty levels at Γ. The gap without tail states leaves about four orbitals per hundred atoms out of each band. The formation energy is from the elements' crystals, with no correction. The quench is many orders of magnitude faster than any real melt's, and the glass has no hydrogen or pores, so a deposited film may be denser or lighter. This composition may crystallise or unmix when it is really melted. In tests r²SCAN-D3 lowered the potential's resting cells by 20 to 75 meV/atom, so the potential's structures are approximate.", "check_against_measurements": "None of these values has been checked against measurements.", "atoms_in_the_cell": {"Ga": 12, "S": 10, "Te": 59}, "shows_crystalline_order": false, "formation_energy_ev_per_atom": -0.116, "r2scan_gap_ev": 0.691, "r2scan_gap_without_tail_states_ev": 1.031, "hse06_gap_ev": 0.985, "hse06_gap_without_tail_states_ev": 1.361, "relaxation": {"converged": true, "steps": 42, "energy_change_ev": -4.75, "largest_force_left_ev_per_angstrom": 0.053}, "structure_from_the_learned_potential": {"cubic_cell_side_angstrom": 13.964, "positions_angstrom": {"Ga": [[6.555, 5.601, 6.216], [4.561, 8.836, 11.473], [3.633, 2.653, 1.738], [4.189, 4.335, 8.75], [2.719, 3.618, 12.217], [4.87, 5.01, 3.147], [0.892, 1.529, 10.087], [8.157, 3.116, 8.433], [5.251, 2.121, 5.349], [9.969, 4.927, 5.729], [2.822, 13.936, 13.078], [4.767, 1.081, 10.321]], "S": [[4.58, 3.337, 10.833], [2.254, 2.106, 13.948], [6.449, 4.717, 8.32], [8.535, 6.631, 6.143], [2.837, 4.057, 3.297], [4.882, 13.868, 12.211], [6.443, 3.969, 4.569], [5.006, 7.224, 3.353], [0.923, 3.641, 10.893], [6.108, 7.411, 10.603]], "Te": [[13.489, 9.629, 7.118], [9.343, 2.464, 6.235], [9.866, 12.303, 1.281], [13.856, 4.791, 5.246], [1.501, 13.91, 2.799], [8.189, 10.68, 11.671], [2.857, 12.138, 1.021], [11.368, 7.562, 10.58], [10.959, 8.642, 6.485], [7.976, 9.714, 4.737], [10.412, 4.865, 3.128], [10.046, 12.58, 7.555], [6.882, 10.187, 7.264], [12.326, 9.456, 12.429], [8.918, 13.523, 3.572], [9.888, 4.391, 9.938], [3.707, 5.733, 13.454], [11.841, 8.861, 2.957], [3.151, 2.846, 6.804], [12.647, 13.257, 1.792], [0.118, 5.499, 1.512], [10.117, 8.265, 0.829], [0.658, 9.985, 10.799], [12.361, 5.519, 13.306], [9.723, 9.175, 8.983], [13.806, 10.133, 1.442], [4.67, 11.092, 10.141], [5.964, 10.987, 3.359], [0.714, 13.436, 11.685], [5.759, 3.978, 0.736], [11.231, 12.675, 5.091], [7.022, 11.001, 0.374], [4.442, 10.91, 5.989], [4.788, 0.67, 3.078], [8.437, 6.651, 2.364], [7.307, 1.532, 1.904], [10.061, 2.174, 0.261], [2.885, 0.479, 8.568], [2.661, 10.499, 8.36], [12.087, 5.066, 7.328], [8.217, 4.516, 12.159], [13.779, 1.985, 4.97], [3.026, 6.666, 8.56], [12.114, 1.995, 2.693], [0.85, 8.024, 5.275], [2.088, 10.119, 3.851], [10.035, 12.757, 11.684], [4.699, 9.368, 0.088], [12.541, 12.645, 8.836], [8.466, 1.053, 12.053], [12.718, 1.426, 8.56], [7.793, 7.322, 12.3], [2.142, 7.533, 11.253], [12.366, 2.803, 12.731], [1.603, 7.74, 0.801], [0.977, 12.387, 5.098], [6.637, 0.15, 6.397], [4.43, 7.06, 5.743], [7.189, 0.713, 9.189]]}}, "structure_relaxed_by_dft": {"cubic_cell_side_angstrom": 13.964, "positions_angstrom": {"Ga": [[6.242, 5.622, 6.373], [4.148, 8.768, 11.405], [3.672, 2.497, 1.808], [4.241, 4.329, 9.085], [2.754, 3.501, 12.434], [4.706, 4.904, 3.265], [0.843, 1.386, 10.099], [8.189, 3.326, 8.669], [5.282, 2.076, 5.426], [9.593, 5.213, 5.412], [2.817, 13.686, 13.151], [4.881, 1.009, 10.434]], "S": [[4.646, 3.202, 11.048], [2.332, 1.861, 0.07], [6.421, 4.842, 8.518], [8.108, 6.806, 5.993], [2.718, 3.841, 3.324], [4.859, 13.675, 12.24], [6.298, 3.984, 4.731], [4.802, 7.09, 3.603], [1.018, 3.467, 11.008], [5.674, 7.627, 10.211]], "Te": [[0.367, 9.435, 7.805], [9.488, 2.793, 6.493], [9.693, 12.233, 1.036], [13.907, 4.938, 5.217], [1.443, 13.759, 2.803], [7.637, 11.012, 11.251], [2.852, 11.808, 1.042], [11.566, 7.649, 10.654], [11.256, 8.911, 6.693], [8.13, 9.578, 4.44], [9.84, 4.79, 2.867], [10.662, 12.004, 7.521], [7.492, 10.562, 7.335], [12.012, 9.979, 12.042], [9.062, 12.398, 3.747], [9.968, 4.217, 10.284], [3.678, 5.583, 13.661], [11.51, 8.952, 2.576], [3.218, 2.739, 7.047], [12.727, 13.368, 1.871], [13.477, 5.839, 1.618], [10.254, 8.085, 0.217], [0.858, 10.417, 11.208], [11.988, 5.36, 13.325], [9.583, 8.023, 8.809], [13.707, 10.135, 1.58], [3.716, 11.118, 10.203], [6.112, 10.864, 3.144], [0.527, 13.383, 11.864], [5.783, 3.867, 0.989], [11.615, 12.764, 4.855], [7.083, 10.716, 0.307], [5.539, 12.255, 6.572], [4.92, 0.592, 3.217], [8.366, 6.901, 1.921], [7.363, 1.452, 2.248], [10.292, 1.955, 0.189], [2.997, 0.435, 8.629], [3.112, 10.292, 7.609], [11.795, 5.996, 6.774], [8.138, 4.856, 12.199], [12.971, 2.34, 4.976], [2.473, 6.206, 8.702], [12.77, 2.331, 2.091], [0.442, 8.6, 5.099], [2.764, 9.899, 4.226], [9.776, 12.669, 11.751], [4.481, 9.415, 13.906], [13.33, 12.69, 8.062], [8.169, 0.97, 12.368], [12.776, 1.466, 8.504], [7.698, 7.559, 11.548], [1.807, 7.468, 11.236], [12.565, 2.59, 12.679], [1.443, 7.628, 0.874], [1.99, 12.345, 5.164], [7.271, 0.596, 6.325], [4.014, 6.846, 5.981], [7.386, 0.9, 9.462]]}}, "run_times": ["a learned potential's quench at 0.5 K/ps in LAMMPS, 4 melts to a run, 4 runs (399 to 401 atoms): 6,390 to 7,494 s each on 4 vCPUs (AMD EPYC).", "a learned potential's quench of 6 small cells in LAMMPS (81 atoms): 294 s on 4 vCPUs (AMD EPYC).", "r²SCAN-D3 relaxation, 6 runs (79 to 81 atoms): 417 to 744 s each on 16 vCPUs (AMD EPYC, Intel Xeon).", "r²SCAN-D3 single point, 6 runs (79 to 81 atoms): 9 to 40 s each on 16 vCPUs (AMD EPYC, Intel Xeon).", "HSE06 single point, 6 runs (79 to 81 atoms): 26 to 56 s each on 16 vCPUs (AMD EPYC)."]}